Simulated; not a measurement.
{"formula": "La2AgSi", "space_group": "Amm2", "property": "plasma frequency and Fermi velocity", "method": {"name": "r²SCAN", "program": "The DFT code and BoltzTraP2 26.3.1", "known_error": "In our tests on 28 metals, its plasma frequencies missed the measured ones by 13% in the median and were mostly too high, most of all in the magnets Fe and FeSn, at 1.7 and 2.6 times the measured."}, "notes": ["BoltzTraP2 interpolated the bands from 318 irreducible k-points. The sums over the Fermi surface are at 300 K, without spin–orbit coupling. The plasma frequency is Drude's, unscreened. All electrons are taken to have one mean free path λ, which isn't calculated. Correlations that make electrons heavier are left out.", "These are the figures of the magnetic order that is given, and can change much with that order."], "caution": "The crystal's structure or ground state is in some doubt; see the notes after the results.", "structure": {"cell": {"a": 4.442, "b": 4.34, "c": 11.519}, "sites": [["La", "2a", 0, 0, 0], ["La", "2b", 0.5, 0, 0.2819], ["Ag", "2a", 0, 0, 0.706], ["Si", "2b", 0.5, 0, 0.5657]], "relaxed_in": "r²SCAN", "starting_structure": "a guess, made by putting other elements into a known structure and scaling its cell"}, "values": {"plasma_frequency_eV": 2.17, "rms_fermi_velocity_1e5_m_per_s": 2.87, "resistivity_times_mean_free_path_1e-16_ohm_m2": 34.4, "lowest_plasma_frequency_eV": 1.83, "highest_plasma_frequency_eV": 2.36, "resistivity_times_mean_free_path_along_best_axis_1e-16_ohm_m2": 28.8, "resistivity_times_mean_free_path_along_worst_axis_1e-16_ohm_m2": 47.3, "spin_polarisation_of_current_percent": 13}, "ground_state": {"method": "r²SCAN", "program": "dft", "energy_above_hull_meV_per_atom": 50, "magnetic_order": "ferromagnetic"}, "notes_on_the_results": {"notes": ["The plasma frequency is 2.36 eV along a, 2.29 along b and 1.83 along c, with a root mean square of 2.17.", "The resistivity times λ is 28.8 × 10⁻¹⁶ Ω m² along a, 31.9 along b and 47.3 along c, with a harmonic mean of 34.4.", "The mean plasma frequency is 1.63 eV for the majority spin and 1.43 eV for the minority spin, which add in squares. In these sums the two spins have 0.46 and 0.14 states per eV and atom, with root-mean-square velocities of 2.47 and 3.89 × 10⁵ m/s. With one relaxation time, the current's spin polarisation is 13%, in favour of the majority spin.", "The remaining notes are on the crystal's structure and ground state.", "DFT often gives a metal weak moments that the real one lacks, so this one's may not be real."]}, "run_times": {"this_property": ["r²SCAN single point with band energies, 3 runs (4 atoms, 1,944 k-points, spin-polarised): from 28 s (bands at 132 k-points) to 42 s (bands at 320 k-points) on 16 vCPUs (AMD EPYC), summing to 1.8 min.", "BoltzTraP2, band interpolation and Boltzmann transport, 2 runs (4 atoms, 8 bands): 3 s (132 irreducible k-points) and 3 s (318 irreducible k-points) on 4 vCPUs (AMD EPYC).", "Together these used 28 vCPU-minutes."]}}